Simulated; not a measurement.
{"material": "Pnma PtGe(001) on P4/nmm SrTiN₂(001)", "family": "metals on semiconductors and insulators", "design": {"substrate": "SrTiN2", "film": "PtGe", "fit": 1}, "method": "One abrupt interface between two stoichiometric slabs in vacuum, at 0 K, with the film strained to the substrate. Indices are on the axes of each space group's standard setting. Each crystal was relaxed beforehand in r²SCAN+rVV10 in VASP. The learned potential PET-MAD ranked its faces and endings, and with D3 chose the arrangement, and but for magnetic metals and some other magnets set the film's thinning and inner displacements and each slab's far face, which DFT holds as they are. r²SCAN+rVV10 in our DFT code (PAW, 480 eV, dipole correction) relaxed up to 6 Å on each side of the interface, and the same atoms of each slab alone, for up to three pairs of endings. The values are those of the pair with the highest work of separation less the cost of its two cuts, which is the potential's less what the bare slabs gain in DFT. Band edges are those of the unstrained bulk crystals in HSE06, plus any spin–orbit shift from r²SCAN in VASP, lined up by the atoms' potentials in each slab's middle, and followed to the interface along any field there.", "check_against_measurements": {"summary": "The barriers were compared with published measurements on 249 pairs, whatever face was measured and with a pair's two barriers related by its measured gap, and were 0.45 eV off for electrons and 0.53 for holes (root mean square), with the largest misses on wide gaps. Their differences between two substrates under one metal beat predicting none, though for electrons only narrowly without the gaps of over 5 eV, but those between two metals on one substrate didn't: they were 0.44 eV off against 0.38, though 70% of those measured at 0.2 eV or more had the right sign. The works were compared with those of 62 pairs, mostly from liquid drops on ceramics or glass and then raised by 28% (the median by which the solid metals' calculated surface energies exceed their liquids' measured surface tensions), and were 0.76 J/m² too high on average, most of all on nitrides, SiC and diamond, and their differences were worse than predicting none (1.04 against 0.54 J/m²). The dipole is unchecked. Where two metals' barriers were calculated to differ by 0.65 eV or more, the measured difference was typically a third of that, so a ranking of metals is the calculation's, and may not hold in real contacts. The 25 electron barriers that were calculated at 0.6 eV or less, with 1.5 eV or more for holes, were 0.5 eV too low on average. About a fifth of the library was added after this comparison: most of its magnets, ordered alloys and semimetals, every crystal of over 24 atoms, and those with Pr, Nd or a noble gas. Eleven electron barriers with those metals, seven of them Cr's, were then 0.77 eV off, or 0.43 without Cr on BN, which was 2.2 eV too low. Three more were stopped unfinished.", "properties": {"electron barrier": {"bar": "missed, with an error in a change of substrate of 0.63 eV, against a bar of 0.40 and 1.31 for predicting no change", "least_change_taken_as_resolved": "0.65 eV"}, "hole barrier": {"bar": "missed, with an error in a change of substrate of 0.80 eV, against a bar of 0.40 and 1.71 for predicting no change", "least_change_taken_as_resolved": "0.8 eV"}}, "failed": {"a barrier's change between two metals on one substrate": "an error of 0.44 eV, against a bar of 0.40 and 0.38 for predicting no change", "work of separation": "an error in a change of 1.04 J/m², against a bar of 0.45 and 0.54 for predicting no change"}}, "known_limit": "Against measurements of liquid metals on crystals with a gap, this method's works of separation did worse than predicting no change. They are those of ideal, clean faces, and can be many times the measured ones, above all on diamond, SiC and nitrides.", "warnings": ["Nothing tests how far the two crystals would react in time, or whether this interface could be grown. Other faces, endings or oxygen contents can give very different values."], "caution": "Some of these results are doubtful; see the notes after them.", "substrate": {"formula": "SrTiN2", "space_group": "P4/nmm", "lattice_lengths_A": [3.877, 3.877, 7.692], "face": "(001)", "cells_in_the_ending": 1, "outer_planes_before_relaxing": "SrN, Ti at 1.9 Å, N₂ at 2.6 Å", "on_the_relaxed_bare_face": "each element's outermost atom lies at a depth of 0.0 Å for Sr, 0.1 Å for N and 1.9 Å for Ti", "hse06_gap_eV": 1.92, "r2scan_rvv10_gap_without_spin_orbit_coupling_eV": 1.15, "spin_orbit_coupling_included": true, "bare_ionisation_energy_eV": 3.2, "bare_electron_affinity_eV": 1.28}, "film": {"formula": "PtGe", "space_group": "Pnma", "lattice_lengths_A": [5.757, 3.713, 6.092], "face": "(001)", "cells_in_the_ending": 1, "outer_planes_before_relaxing": "Ge, Pt at 0.6 Å, Pt at 1.3 Å, Ge at 2.0 Å", "on_the_relaxed_bare_face": "each element's outermost atom lies at a depth of 0.0 Å for Ge and 0.9 Å for Pt", "note": "The lattice lengths are the unstrained crystal's, and the bare levels the strained film's.", "bare_work_function_eV": 4.75}, "fit": "2 cells of PtGe(001) on 3 of SrTiN₂(001), with [010] along [100], in 45.1 Å² and 104 atoms; the film is strained by +4.4% and +1.0% in the plane and −3.0% along its normal", "values": {"electron_barrier_eV": 0.24, "hole_barrier_eV": 1.67, "work_of_separation_J_per_m2": 1.56, "shortest_distance_across_A": 1.92, "interface_dipole_eV": 3.22}, "standard_errors": {"electron_barrier_eV": 0.2, "hole_barrier_eV": 0.2, "interface_dipole_eV": 0.2}, "definitions": {"electron_barrier_eV": "The substrate's conduction edge less the Fermi level.", "hole_barrier_eV": "The Fermi level less the substrate's valence edge.", "work_of_separation_J_per_m2": "The energy to part the interface into two relaxed slabs, with the film still strained.", "shortest_distance_across_A": "The shortest distance between an atom of the substrate and one of the film.", "interface_dipole_eV": "How far joining raises the film's levels against the substrate's, from where a common vacuum level puts them.", "standard_errors": "Rough allowances for tied endings, a field in a slab, charge in r²SCAN's bands or a semimetal's gap on the k-mesh. They aren't statistical, and leave out the method's own error."}, "search": ["the learned potential PET-MAD, with D3's dispersion, relaxed 32 placings, and has a work of separation of 1.49 J/m² for this one", "SrTiN₂ ends, before relaxing and in one cell of its face, in SrN, Ti at 1.9 Å, N₂ at 2.6 Å", "PtGe ends, before relaxing and in one cell of its face, in Ge, Pt at 0.6 Å, Pt at 1.3 Å, Ge at 2.0 Å"], "other_endings": [], "bonding": "shortest distance across 1.92 Å (Ge–N, the film's atom first); contacts within 1.17 times their covalent radii and 0.7 Å of both atoms' shortest: Ge–N 4.4 per nm² at 1.92–1.97 Å, Pt–Sr 8.9 per nm² at 3.01–3.41 Å", "structure": {"cell_A": [[3.877, 0.0, 0.0], [0.0, 11.631, 0.0], [0.0, 0.0, 48.0]], "symbols": "Sr N Ti N N Ti N Sr Sr N Ti N N Ti N Sr Sr N Ti N N Ti N Sr Sr N Ti N N Ti N Sr Sr N Ti N N Ti N Sr Sr N Ti N N Ti N Sr Sr N Ti N N Ti N Sr Sr N Ti N N Ti N Sr Sr N Ti N N Ti N Sr Ge Pt Pt Ge Ge Pt Pt Ge Ge Pt Pt Ge Ge Pt Pt Ge Ge Pt Pt Ge Ge Pt Pt Ge Ge Pt Pt Ge Ge Pt Pt Ge", "substrate_atoms": 72, "positions_from_the_learned_potential_A": [[0.01, 1.94, 7.36], [1.94, 0.0, 7.52], [1.94, 0.0, 9.33], [3.87, 0.0, 9.99], [1.93, 1.94, 9.99], [3.88, 1.94, 10.65], [0.0, 1.94, 12.48], [1.94, 0.0, 12.58], [0.0, 1.94, 15.07], [1.94, 0.0, 15.18], [1.94, 0.0, 17.01], [0.0, 0.0, 17.68], [1.94, 1.94, 17.68], [0.0, 1.94, 18.34], [0.0, 1.94, 20.17], [1.94, 0.0, 20.28], [0.0, 1.94, 22.77], [1.94, 0.0, 22.87], [1.94, 0.02, 24.68], [3.88, 0.05, 25.31], [1.94, 1.97, 25.4], [3.87, 1.91, 26.06], [3.88, 1.83, 27.9], [1.91, 11.39, 28.13], [0.01, 5.82, 7.36], [1.94, 3.88, 7.52], [1.94, 3.88, 9.33], [3.87, 3.88, 9.99], [1.93, 5.82, 9.99], [3.88, 5.82, 10.65], [0.0, 5.82, 12.48], [1.94, 3.88, 12.58], [0.0, 5.82, 15.07], [1.94, 3.88, 15.18], [1.94, 3.88, 17.01], [0.0, 3.88, 17.68], [1.94, 5.82, 17.68], [0.0, 5.82, 18.34], [0.0, 5.82, 20.17], [1.94, 3.88, 20.28], [0.0, 5.82, 22.77], [1.94, 3.88, 22.87], [1.94, 3.88, 24.73], [3.87, 3.89, 25.46], [1.94, 5.81, 25.48], [3.88, 5.84, 26.1], [3.88, 5.9, 27.98], [1.92, 3.94, 28.1], [0.01, 9.7, 7.36], [1.94, 7.75, 7.52], [1.94, 7.76, 9.33], [3.87, 7.76, 9.99], [1.93, 9.7, 9.99], [3.88, 9.69, 10.65], [0.0, 9.69, 12.48], [1.94, 7.75, 12.58], [0.0, 9.69, 15.07], [1.94, 7.75, 15.18], [1.94, 7.75, 17.01], [0.0, 7.75, 17.68], [1.94, 9.69, 17.68], [0.0, 9.69, 18.34], [0.0, 9.69, 20.17], [1.94, 7.75, 20.28], [0.0, 9.69, 22.77], [1.94, 7.75, 22.87], [1.94, 7.74, 24.69], [3.88, 7.7, 25.34], [1.94, 9.69, 25.25], [3.88, 9.7, 25.91], [3.86, 9.69, 27.68], [1.96, 7.93, 27.97], [1.52, 10.17, 40.64], [3.45, 2.7, 39.97], [3.45, 11.36, 39.52], [1.51, 1.46, 39.0], [3.46, 9.57, 37.73], [1.51, 11.34, 37.19], [1.52, 8.42, 36.54], [3.45, 0.79, 35.95], [1.38, 10.18, 34.79], [3.43, 2.61, 34.27], [3.24, 11.27, 33.6], [1.46, 1.4, 33.06], [2.99, 9.9, 31.48], [1.01, 11.46, 31.11], [0.98, 8.49, 30.78], [3.78, 1.65, 29.8], [1.52, 4.36, 40.64], [3.45, 8.52, 39.97], [3.45, 5.54, 39.52], [1.51, 7.27, 39.0], [3.46, 3.76, 37.73], [1.51, 5.52, 37.19], [1.52, 2.6, 36.54], [3.45, 6.6, 35.95], [1.64, 4.43, 34.82], [3.47, 8.41, 34.17], [3.67, 5.59, 33.6], [1.57, 7.33, 32.91], [3.79, 3.8, 31.96], [1.9, 5.51, 31.18], [1.85, 2.67, 30.88], [3.85, 6.31, 29.9]], "relaxed_positions_A": [[0.01, 1.94, 7.36], [1.94, 0.0, 7.52], [1.94, 0.0, 9.33], [3.87, 0.0, 9.99], [1.93, 1.94, 9.99], [3.88, 1.94, 10.65], [0.0, 1.94, 12.48], [1.94, 0.0, 12.58], [0.0, 1.94, 15.07], [1.94, 0.0, 15.18], [1.94, 0.0, 17.01], [0.0, 0.0, 17.68], [1.94, 1.94, 17.68], [0.0, 1.94, 18.34], [0.0, 1.94, 20.17], [1.94, 0.0, 20.28], [0.0, 1.94, 22.77], [1.94, 0.0, 22.87], [1.94, 0.02, 24.68], [3.88, 0.04, 25.29], [1.94, 1.96, 25.37], [3.88, 1.91, 26.05], [3.89, 1.81, 27.9], [1.91, 11.4, 28.13], [0.01, 5.82, 7.36], [1.94, 3.88, 7.52], [1.94, 3.88, 9.33], [3.87, 3.88, 9.99], [1.93, 5.82, 9.99], [3.88, 5.82, 10.65], [0.0, 5.82, 12.48], [1.94, 3.88, 12.58], [0.0, 5.82, 15.07], [1.94, 3.88, 15.18], [1.94, 3.88, 17.01], [0.0, 3.88, 17.68], [1.94, 5.82, 17.68], [0.0, 5.82, 18.34], [0.0, 5.82, 20.17], [1.94, 3.88, 20.28], [0.0, 5.82, 22.77], [1.94, 3.88, 22.87], [1.94, 3.88, 24.73], [3.88, 3.89, 25.44], [1.94, 5.81, 25.44], [3.88, 5.85, 26.09], [3.88, 5.91, 27.96], [1.93, 3.94, 28.11], [0.01, 9.7, 7.36], [1.94, 7.75, 7.52], [1.94, 7.76, 9.33], [3.87, 7.76, 9.99], [1.93, 9.7, 9.99], [3.88, 9.69, 10.65], [0.0, 9.69, 12.48], [1.94, 7.75, 12.58], [0.0, 9.69, 15.07], [1.94, 7.75, 15.18], [1.94, 7.75, 17.01], [0.0, 7.75, 17.68], [1.94, 9.69, 17.68], [0.0, 9.69, 18.34], [0.0, 9.69, 20.17], [1.94, 7.75, 20.28], [0.0, 9.69, 22.77], [1.94, 7.75, 22.87], [1.94, 7.74, 24.69], [3.88, 7.71, 25.32], [1.94, 9.69, 25.25], [3.88, 9.7, 25.91], [3.86, 9.7, 27.67], [1.97, 7.95, 28.02], [1.53, 10.19, 40.65], [3.46, 2.72, 39.98], [3.46, 11.38, 39.53], [1.52, 1.48, 39.0], [3.47, 9.59, 37.74], [1.52, 11.36, 37.19], [1.53, 8.44, 36.55], [3.46, 0.81, 35.95], [1.34, 10.2, 34.8], [3.46, 2.59, 34.28], [3.18, 11.25, 33.58], [1.45, 1.4, 33.07], [2.98, 9.86, 31.49], [1.0, 11.45, 31.12], [0.99, 8.45, 30.81], [3.79, 1.63, 29.81], [1.53, 4.38, 40.65], [3.46, 8.54, 39.98], [3.46, 5.56, 39.53], [1.52, 7.29, 39.0], [3.47, 3.78, 37.74], [1.52, 5.54, 37.19], [1.53, 2.62, 36.55], [3.46, 6.62, 35.95], [1.63, 4.44, 34.83], [3.51, 8.38, 34.17], [3.64, 5.58, 33.58], [1.61, 7.31, 32.94], [3.8, 3.81, 31.93], [1.89, 5.5, 31.15], [1.86, 2.64, 30.88], [3.83, 6.29, 29.9]], "largest_force_eV_per_A": 0.036}, "notes_on_the_results": {"warnings": ["The Fermi level has reached r²SCAN's own conduction band, whose carriers hold it back, so the barriers are less sure. The edges are read just behind the relaxed atoms."]}, "run_times": ["structure search with the learned potential PET-MAD and D3 (104 atoms): 153 s on 16 vCPUs (AMD EPYC).", "r²SCAN+rVV10 potentials and edges of a bulk crystal in our DFT code (8 atoms): 14 s on 16 vCPUs (AMD EPYC).", "HSE06 band edges of a bulk crystal in our DFT code (8 atoms): 4 s on 16 vCPUs (AMD EPYC).", "r²SCAN+rVV10 relaxation of a slab in our DFT code, 3 runs (32 to 104 atoms): 41 to 281 s each on 16 vCPUs (AMD EPYC, Intel Xeon).", "r²SCAN+rVV10 single point of a slab in our DFT code, 3 runs (32 to 104 atoms): 30 to 310 s each on 16 vCPUs (AMD EPYC, Intel Xeon)."]}